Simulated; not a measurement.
{"series": "The 180° wall on (010), with the tetragonal pattern reversed and the polar layers in register, which is locally Pbca, moving so that the threefold oxygens pass through the cations' plane, into the next tetrahedron along c, in Hf₀.₅Zr₀.₅O₂ (ordered, in planes that alternate along c), a bulk crystal strained across its polar axis, by +1% in both directions, with c relaxed, as in a film, with a defect at (0.25, 0.25, 0.25) of the non-polar parent's cell, in a supercell of 168 sites", "what_changes": "the defect", "about": "These values are gathered from the members' own records, and the series may have further members that aren't given here. A pair of members is compared in the methods that have both. The methods disagree on it if two put it in opposite orders, each by more than any stated margin, and it's otherwise too close to tell if one is within that margin. Signs are counted likewise. A percentage is null where the mean size is within the margin. Agreement between methods doesn't show that they're right.", "quantities": [{"quantity": "the defect's binding energy to the wall, in eV", "methods_and_checks": ["Plane-wave PAW DFT at 0 K in the DFT code. The structures are r²SCAN+rVV10's, and the other methods are single points on those, scaled to their own lattices. No measured binding energy was found. In cells of 1.5 to 2.25 times the area, those of 54 cases in wurtzites changed on average by 7% of their mean size (one more took another form), three in PbTiO₃ by 27% and nine in HfO₂ by 23%."], "members": [{"member": "N in place of O, with a charge of −1", "r²SCAN+rVV10": 0.021, "r²SCAN": 0.035, "PBEsol": 0.021, "LDA": 0.009, "HSE06": 0.046}, {"member": "a vacancy of O, neutral", "r²SCAN+rVV10": 0.009, "r²SCAN": 0.015, "PBEsol": 0.016, "LDA": 0.011, "HSE06": 0.014}, {"member": "a vacancy of O, with a charge of +2", "r²SCAN+rVV10": 0.001, "r²SCAN": 0.003, "PBEsol": 0.001, "LDA": -0.001, "HSE06": 0.004}], "agreement": {"margin": 0.02, "all methods": {"on_each_member's_sign": {"agree": 0, "disagree": 0, "too_close_to_tell": 3}, "on_each_pair's_order": {"agree": 0, "disagree": 0, "too_close_to_tell": 3}}, "r²SCAN against r²SCAN+rVV10": {"on_each_member's_sign": {"agree": 1, "disagree": 0, "too_close_to_tell": 2}, "on_each_pair's_order": {"agree": 0, "disagree": 0, "too_close_to_tell": 3}, "mean_difference": 0.00733, "mean_absolute_difference_as_percent_of_the_mean_size": null, "mean_absolute_difference_in_changes_between_members_as_percent_of_their_mean_size": null}, "PBEsol against r²SCAN+rVV10": {"on_each_member's_sign": {"agree": 1, "disagree": 0, "too_close_to_tell": 2}, "on_each_pair's_order": {"agree": 0, "disagree": 0, "too_close_to_tell": 3}, "mean_difference": 0.00233, "mean_absolute_difference_as_percent_of_the_mean_size": null, "mean_absolute_difference_in_changes_between_members_as_percent_of_their_mean_size": null}, "LDA against r²SCAN+rVV10": {"on_each_member's_sign": {"agree": 0, "disagree": 0, "too_close_to_tell": 3}, "on_each_pair's_order": {"agree": 0, "disagree": 0, "too_close_to_tell": 3}, "mean_difference": -0.004, "mean_absolute_difference_as_percent_of_the_mean_size": null, "mean_absolute_difference_in_changes_between_members_as_percent_of_their_mean_size": null}, "HSE06 against r²SCAN+rVV10": {"on_each_member's_sign": {"agree": 1, "disagree": 0, "too_close_to_tell": 2}, "on_each_pair's_order": {"agree": 0, "disagree": 0, "too_close_to_tell": 3}, "mean_difference": 0.011, "mean_absolute_difference_as_percent_of_the_mean_size": null, "mean_absolute_difference_in_changes_between_members_as_percent_of_their_mean_size": null}}}, {"quantity": "the barrier of the step through the defect, as the mean of its two directions, less the clean wall's, in eV", "methods_and_checks": ["Plane-wave PAW DFT at 0 K in the DFT code. The structures are r²SCAN+rVV10's, and the other methods are single points on those, scaled to their own lattices. These barriers are for a periodic cell, and none has been checked against a measurement. In AlN eight defects' effects on one changed by 100% of their mean size, on average, in a cell of twice the area."], "members": [{"member": "N in place of O, with a charge of −1", "r²SCAN+rVV10": 0.016, "r²SCAN": 0.017, "PBEsol": 0.02, "LDA": 0.02, "HSE06": 0.018}, {"member": "a vacancy of O, neutral", "r²SCAN+rVV10": 0.04, "r²SCAN": 0.042, "PBEsol": 0.032, "LDA": 0.032, "HSE06": 0.038}, {"member": "a vacancy of O, with a charge of +2", "r²SCAN+rVV10": 0.457, "r²SCAN": 0.47, "PBEsol": 0.396, "LDA": 0.373, "HSE06": 0.474}], "agreement": {"margin": 0.02, "all methods": {"on_each_member's_sign": {"agree": 2, "disagree": 0, "too_close_to_tell": 1}, "on_each_pair's_order": {"agree": 2, "disagree": 0, "too_close_to_tell": 1}}, "r²SCAN against r²SCAN+rVV10": {"on_each_member's_sign": {"agree": 2, "disagree": 0, "too_close_to_tell": 1}, "on_each_pair's_order": {"agree": 3, "disagree": 0}, "mean_difference": 0.00533, "mean_absolute_difference_as_percent_of_the_mean_size": 3.1, "mean_absolute_difference_in_changes_between_members_as_percent_of_their_mean_size": 2.7}, "PBEsol against r²SCAN+rVV10": {"on_each_member's_sign": {"agree": 2, "disagree": 0, "too_close_to_tell": 1}, "on_each_pair's_order": {"agree": 2, "disagree": 0, "too_close_to_tell": 1}, "mean_difference": -0.0217, "mean_absolute_difference_as_percent_of_the_mean_size": 14.2, "mean_absolute_difference_in_changes_between_members_as_percent_of_their_mean_size": 14.7}, "LDA against r²SCAN+rVV10": {"on_each_member's_sign": {"agree": 2, "disagree": 0, "too_close_to_tell": 1}, "on_each_pair's_order": {"agree": 2, "disagree": 0, "too_close_to_tell": 1}, "mean_difference": -0.0293, "mean_absolute_difference_as_percent_of_the_mean_size": 18.7, "mean_absolute_difference_in_changes_between_members_as_percent_of_their_mean_size": 20.0}, "HSE06 against r²SCAN+rVV10": {"on_each_member's_sign": {"agree": 2, "disagree": 0, "too_close_to_tell": 1}, "on_each_pair's_order": {"agree": 2, "disagree": 0, "too_close_to_tell": 1}, "mean_difference": 0.00567, "mean_absolute_difference_as_percent_of_the_mean_size": 4.1, "mean_absolute_difference_in_changes_between_members_as_percent_of_their_mean_size": 4.3}}}, {"quantity": "the highest climb to pass the defect, in the harder direction, less the clean wall's barrier, in eV", "methods_and_checks": ["Plane-wave PAW DFT at 0 K in the DFT code. The structures are r²SCAN+rVV10's, and the other methods are single points on those, scaled to their own lattices. These barriers are for a periodic cell, and none has been checked against a measurement. In AlN eight defects' effects on one changed by 100% of their mean size, on average, in a cell of twice the area."], "members": [{"member": "N in place of O, with a charge of −1", "r²SCAN+rVV10": 0.097, "r²SCAN": 0.104, "PBEsol": 0.093, "LDA": 0.092, "HSE06": 0.111}, {"member": "a vacancy of O, neutral", "r²SCAN+rVV10": 0.043, "r²SCAN": 0.047, "PBEsol": 0.04, "LDA": 0.038, "HSE06": 0.043}, {"member": "a vacancy of O, with a charge of +2", "r²SCAN+rVV10": 0.517, "r²SCAN": 0.532, "PBEsol": 0.462, "LDA": 0.446, "HSE06": 0.544}], "agreement": {"margin": 0.02, "all methods": {"on_each_member's_sign": {"agree": 3, "disagree": 0}, "on_each_pair's_order": {"agree": 3, "disagree": 0}}, "r²SCAN against r²SCAN+rVV10": {"on_each_member's_sign": {"agree": 3, "disagree": 0}, "on_each_pair's_order": {"agree": 3, "disagree": 0}, "mean_difference": 0.00867, "mean_absolute_difference_as_percent_of_the_mean_size": 4.0, "mean_absolute_difference_in_changes_between_members_as_percent_of_their_mean_size": 2.3}, "PBEsol against r²SCAN+rVV10": {"on_each_member's_sign": {"agree": 3, "disagree": 0}, "on_each_pair's_order": {"agree": 3, "disagree": 0}, "mean_difference": -0.0207, "mean_absolute_difference_as_percent_of_the_mean_size": 9.4, "mean_absolute_difference_in_changes_between_members_as_percent_of_their_mean_size": 11.0}, "LDA against r²SCAN+rVV10": {"on_each_member's_sign": {"agree": 3, "disagree": 0}, "on_each_pair's_order": {"agree": 3, "disagree": 0}, "mean_difference": -0.027, "mean_absolute_difference_as_percent_of_the_mean_size": 12.3, "mean_absolute_difference_in_changes_between_members_as_percent_of_their_mean_size": 13.9}, "HSE06 against r²SCAN+rVV10": {"on_each_member's_sign": {"agree": 3, "disagree": 0}, "on_each_pair's_order": {"agree": 3, "disagree": 0}, "mean_difference": 0.0137, "mean_absolute_difference_as_percent_of_the_mean_size": 6.2, "mean_absolute_difference_in_changes_between_members_as_percent_of_their_mean_size": 5.7}}}]}